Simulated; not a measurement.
{"property": "segregation of a dopant, solute or vacancy to a planar fault", "host": "GaN", "host_structure": "wurtzite", "fault": "inversion domain boundary of the type IDB* on (1 0 -1 0)", "guest": "Ge on a site of N, at a charge of −1", "series": ["Guests on sites of N at the inversion domain boundary of the type IDB* on (1 0 -1 0) in wurtzite GaN"], "definition": "A segregation energy is that of the cell with the guest at a site, less that with it at the reference, 7.4 Å from the fault's middle. A negative one means that the fault binds the guest. The two elements change places across the boundary, and one side is shifted by c/2, so that as built no like atoms bond. The cell has a uniform background of opposite charge, and no free carriers. The record is for this charge alone, which needn't be the stable one.", "method": "r²SCAN, with plane waves and PAW, in a fixed periodic cell of 288 sites, in which the faults lie 17 Å apart and the guest 9.6 Å from its images. The learned potential PET-MAD, which knows no charge, relaxed 24 starts, with the guest or its neighbours pushed off each site. r²SCAN relaxed every atom, from each ideal site, shaken and without symmetry. The plane waves faded out smoothly about a cutoff of 510 eV, with Gaussian smearing of 0.01 eV, and energies are taken to zero width. The k-mesh was 2×2×1, shifted off Γ. The DFT code's search for lower electronic states ran on each final structure, and included magnetic ones. HSE06 and PBEsol repeated the main sites as single points on r²SCAN's structures, at 480 and 480 eV. The structures were scaled by 1.000 for PBEsol, which brings the pure host to that functional's own volume. There is no spin–orbit coupling, and no vibration or temperature. Neighbours are listed out to 2.37 Å, or to 1.22 times the nearest one's distance if that is more.", "known_errors": "No segregation energy has been checked against a measurement. Wider or longer cells moved ten guests' energies by 0.003 eV (3%) on average, and at most by 0.019. A search with about three times the starts, and harder shakes, changed one of 32 cases drawn at random by over 0.01 eV: an interstitial H, by 0.08. None of those guests had a lone pair.", "segregation_energy_on_the_site_nearest_the_fault's_middle_eV": {"r2SCAN": 0.212, "HSE06": 0.241, "PBEsol": 0.175}, "agreement": "The methods agree on the sign. They span 0.066, or 32% of their mean size.", "lowest_site_near_the_fault": {"height_ang": -4.62, "segregation_energy_eV": {"r2SCAN": -0.013, "HSE06": -0.013, "PBEsol": -0.012}}, "sites": [{"height_ang": -0.97, "segregation_energy_eV": {"r2SCAN": 0.212, "HSE06": 0.241, "PBEsol": 0.175}, "r2SCAN": {"without_the_guest": {"neighbours_ang": "2 Ga at 1.925, 1 Ga at 1.948, 1 Ga at 1.982", "bader_charge_e": -1.68}, "neighbours_ang": "2 Ga at 2.196, 1 Ga at 2.211, 1 Ga at 2.306", "move_off_the_site_ang": 0.27, "bader_charge_e": -0.91, "gap_on_a_mesh_that_misses_the_band_edges_eV": 1.59}}, {"height_ang": -1.87, "segregation_energy_eV": {"r2SCAN": 0.025, "HSE06": 0.035, "PBEsol": 0.039}, "r2SCAN": {"without_the_guest": {"neighbours_ang": "2 Ga at 1.928, 1 Ga at 1.945, 1 Ga at 1.953", "bader_charge_e": -1.67}, "neighbours_ang": "2 Ga at 2.196, 1 Ga at 2.211, 1 Ga at 2.226", "move_off_the_site_ang": 0.07, "bader_charge_e": -0.78, "gap_on_a_mesh_that_misses_the_band_edges_eV": 1.71}}, {"height_ang": -3.7, "segregation_energy_eV": {"r2SCAN": 0.024}, "r2SCAN": {"without_the_guest": {"neighbours_ang": "2 Ga at 1.944, 1 Ga at 1.950, 1 Ga at 1.955", "bader_charge_e": -1.67}, "neighbours_ang": "2 Ga at 2.208, 2 Ga at 2.220", "move_off_the_site_ang": 0.04, "bader_charge_e": -0.81, "gap_on_a_mesh_that_misses_the_band_edges_eV": 1.59}}, {"height_ang": -4.62, "segregation_energy_eV": {"r2SCAN": -0.013, "HSE06": -0.013, "PBEsol": -0.012}, "r2SCAN": {"without_the_guest": {"neighbours_ang": "3 Ga at 1.945, 1 Ga at 1.955", "bader_charge_e": -1.67}, "neighbours_ang": "2 Ga at 2.207, 1 Ga at 2.215, 1 Ga at 2.220", "move_off_the_site_ang": 0.05, "bader_charge_e": -0.81, "gap_on_a_mesh_that_misses_the_band_edges_eV": 1.64}}, {"height_ang": -6.46, "segregation_energy_eV": {"r2SCAN": 0.006}, "r2SCAN": {"without_the_guest": {"neighbours_ang": "3 Ga at 1.946, 1 Ga at 1.953", "bader_charge_e": -1.67}, "neighbours_ang": "2 Ga at 2.207, 1 Ga at 2.214, 1 Ga at 2.221", "move_off_the_site_ang": 0.04, "bader_charge_e": -0.81, "gap_on_a_mesh_that_misses_the_band_edges_eV": 1.61}}, {"height_ang": -7.37, "role": "the reference", "stands_at_eV": 0.0, "r2SCAN": {"without_the_guest": {"neighbours_ang": "3 Ga at 1.945, 1 Ga at 1.954", "bader_charge_e": -1.67}, "neighbours_ang": "2 Ga at 2.207, 1 Ga at 2.214, 1 Ga at 2.220", "move_off_the_site_ang": 0.05, "bader_charge_e": -0.81, "gap_on_a_mesh_that_misses_the_band_edges_eV": 1.62}}], "clean_fault_r2SCAN": {"energy_mJ_per_m2": 323, "expansion_along_the_normal_ang": 0.044, "volume_for_each_site_ang3": 11.41}, "perfect_crystal_r2SCAN": {"space_group": "P6_3mc (186)", "unstrained_cell_to_which_the_indices_refer": {"a_ang": 3.184, "b_ang": 3.184, "c_ang": 5.184, "alpha": 90.0, "beta": 90.0, "gamma": 120.0}, "bulk_modulus_at_fixed_shape_and_sites_GPa": 197, "unstrained_gap_eV": 2.37}, "structures_r2SCAN": {"about": "The atoms are those nearest the guest, in Å from it, with z along the fault's normal.", "cell_ang": [[9.551, 0.0, 0.0], [0.0, 10.369, 0.0], [0.0, 0.0, 33.174]], "at_a_height_of_-0.97_ang": ["Ge 0.000 0.000 0.000", "Ga -1.822 -0.485 -1.126", "Ga 1.822 -0.485 -1.126", "Ga 0.000 0.434 2.168", "Ga 0.000 2.305 -0.064", "Ga 0.000 -2.810 -0.120", "N 0.000 2.423 1.957", "N -1.679 -2.443 -1.083", "N 1.679 -2.443 -1.083", "N 3.259 0.263 -0.091", "N -3.259 0.262 -0.091", "N -1.652 -0.272 2.901", "N 1.652 -0.272 2.901", "N -1.650 0.241 -2.935", "N 1.650 0.241 -2.935", "N 0.000 -2.870 1.864", "N -1.611 2.923 -1.001", "N 1.611 2.923 -1.001"], "at_the_reference": ["Ge 0.000 0.000 0.000", "Ga 1.777 -0.760 1.066", "Ga -1.777 -0.760 1.066", "Ga 0.000 -0.760 -2.079", "Ga 0.000 2.220 0.018", "Ga 0.000 -3.172 0.016", "N 3.254 -0.026 0.025", "N -3.255 -0.026 0.025", "N 0.000 2.686 -1.900", "N 1.646 2.689 0.979", "N -1.646 2.689 0.979", "N 1.641 -0.033 -2.872", "N -1.641 -0.033 -2.872", "N 0.000 -2.717 -1.911", "N 1.652 -2.716 0.987", "N -1.652 -2.716 0.987", "N 1.654 -0.030 2.891", "N -1.654 -0.030 2.891"]}, "run_times": ["r²SCAN relaxation of the perfect crystal, in the DFT code (4 atoms): 12 s on 8 vCPUs (AMD EPYC).", "a search of a boundary's structures on the learned potential PET-MAD (48 atoms): 48 s on 16 vCPUs (AMD EPYC).", "r²SCAN relaxation of a fault, with single points of it and of the perfect crystal, in the DFT code (48 atoms): 442 s on 16 vCPUs (AMD EPYC).", "a search of a guest's sites and forms on the learned potential PET-MAD (288 atoms): 310 s on 16 vCPUs (AMD EPYC).", "r²SCAN runs of the wide cell without a guest, in the DFT code, 2 runs (288 atoms): 37 to 311 s each on 16 vCPUs (AMD EPYC).", "r²SCAN relaxation and single point of a guest at one site, in the DFT code, 6 runs (288 atoms): 609 to 910 s each on 16 vCPUs (AMD EPYC, Intel Xeon).", "HSE06 single points on r²SCAN's structures, in the DFT code (288 atoms): 6,110 s on 32 vCPUs (AMD EPYC 9755).", "PBEsol search for the perfect crystal's volume, in the DFT code (4 atoms): 4 s on 8 vCPUs (AMD EPYC).", "PBEsol single points on r²SCAN's structures, in the DFT code, 4 runs (288 atoms): 233 to 608 s each on 16 vCPUs (AMD EPYC 9755, Intel Xeon 6975P-C, Intel Xeon Platinum 8488C)."]}